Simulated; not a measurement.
{"formula": "LaScPd2Ge2", "space_group": "P-3m1", "property": "plasma frequency and Fermi velocity", "method": {"name": "r²SCAN", "program": "The DFT code and BoltzTraP2 26.3.1", "known_error": "In our tests on 28 metals, its plasma frequencies missed the measured ones by 13% in the median and were mostly too high, most of all in the magnets Fe and FeSn, at 1.7 and 2.6 times the measured."}, "notes": ["BoltzTraP2 interpolated the bands from 211 irreducible k-points. The sums over the Fermi surface are at 300 K, without spin–orbit coupling. The plasma frequency is Drude's, unscreened. All electrons are taken to have one mean free path λ, which isn't calculated. Correlations that make electrons heavier are left out."], "structure": {"cell": {"a": 4.389, "c": 7.171}, "sites": [["La", "1a", 0, 0, 0], ["Sc", "1b", 0, 0, 0.5], ["Pd", "2d", "1/3", "2/3", 0.3214], ["Ge", "2d", "1/3", "2/3", 0.7154]], "relaxed_in": "r²SCAN", "starting_structure": "a guess, made by putting other elements into another crystal's structure, and relaxing or resizing it with learned potentials"}, "values": {"plasma_frequency_eV": 4.12, "rms_fermi_velocity_1e5_m_per_s": 6.05, "resistivity_times_mean_free_path_1e-16_ohm_m2": 18.0, "lowest_plasma_frequency_eV": 3.86, "highest_plasma_frequency_eV": 4.24, "resistivity_times_mean_free_path_along_best_axis_1e-16_ohm_m2": 17.5, "resistivity_times_mean_free_path_along_worst_axis_1e-16_ohm_m2": 19.2}, "ground_state": {"method": "r²SCAN", "program": "dft", "energy_above_hull_meV_per_atom": 0, "magnetic_order": "none"}, "notes_on_the_results": {"notes": ["The plasma frequency is 4.24 eV in the ab plane and 3.86 along c, with a root mean square of 4.12. On their own k-mesh, these sums have 0.35 states per eV and atom at the Fermi level.", "The resistivity times λ is 17.5 × 10⁻¹⁶ Ω m² in the ab plane and 19.2 along c, with a harmonic mean of 18.0."]}, "run_times": {"this_property": ["r²SCAN single point with band energies, 2 runs (6 atoms, 450 k-points): 16 s (bands at 82 k-points) and 17 s (bands at 211 k-points) on 4 vCPUs (AMD EPYC).", "r²SCAN single point with band energies (6 atoms, 450 k-points, bands at 320 k-points): 10 s on 16 vCPUs (AMD EPYC).", "BoltzTraP2, band interpolation and Boltzmann transport, 2 runs (6 atoms, 5 bands): 4 s (211 irreducible k-points) and 5 s (82 irreducible k-points) on 4 vCPUs (AMD EPYC).", "Together these used 5.5 vCPU-minutes."]}}